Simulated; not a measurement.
{"material": "P3₁21 Te(10-10) on R-3m GaGeTe(0001)", "family": "junctions of semiconductors and insulators", "design": {"substrate": "GaGeTe", "film": "Te", "fit": 1}, "method": "One abrupt interface between two stoichiometric slabs in vacuum, at 0 K, with the film strained to the substrate. Indices are on the axes of each space group's standard setting. Each crystal was relaxed beforehand in r²SCAN+rVV10 in VASP. The learned potential PET-MAD ranked its faces and endings, and with D3 chose the arrangement, and but for magnetic metals and some other magnets set the film's thinning and inner displacements and each slab's far face, which DFT holds as they are. r²SCAN+rVV10 in our DFT code (PAW, 480 eV, dipole correction) relaxed up to 6 Å on each side of the interface, and the same atoms of each slab alone, for up to three pairs of endings. The values are those of the pair with the highest work of separation less the cost of its two cuts, which is the potential's less what the bare slabs gain in DFT. Band edges are those of the unstrained bulk crystals in HSE06, plus any spin–orbit shift from r²SCAN in VASP, lined up by the atoms' potentials in each slab's middle, and followed to the interface along any field there.", "check_against_measurements": {"summary": "The valence offsets were compared with published measurements on 103 pairs, whatever face was measured, and the conduction offsets on 40, many of them derived from measured gaps. They were 0.91 and 0.93 eV off (root mean square). Half of the valence offsets were within 0.38 eV, but 19 missed by over 1 eV, and the worst by 3.9 eV. Sorted afterwards, those with a face that is said to be made neutral by a partly filled plane, or with a warning of a field, did no better than predicting no change, and those with a gap of over 6 eV were about 1.2 eV off. The work and the dipole are unchecked. About a fifth of the library was added after this comparison: most of its magnets, ordered alloys and semimetals, every crystal of over 24 atoms, and those with Pr, Nd or a noble gas.", "properties": {"valence offset": {"bar": "missed, with a mean error in a change of 0.92 eV, against a bar of 0.35 and 1.76 for predicting no change", "least_change_taken_as_resolved": "0.95 eV"}, "conduction offset": {"bar": "missed, with a mean error in a change of 0.70 eV, against a bar of 0.35 and 1.42 for predicting no change", "least_change_taken_as_resolved": "0.95 eV"}}}, "known_limit": "Our DFT code often warns that a k-mesh, which is shifted off Γ, lacks the crystal's symmetry. For 107 bulk crystals with that warning, the HSE06 gaps were within 0.1 eV of VASP's. Its effect on the slabs is untested.", "warnings": ["Spin–orbit coupling may close or invert GaGeTe's gap, which these edges don't allow for, so they may be out by a few tenths of an eV.", "Nothing tests how far the two crystals would react in time, or whether this interface could be grown. Other faces, endings or oxygen contents can give very different values."], "substrate": {"formula": "GaGeTe", "space_group": "R-3m", "lattice_lengths_A": [4.054, 4.054, 35.182], "face": "(0001)", "cells_in_the_ending": 1, "outer_planes_before_relaxing": "Te, Ga at 1.3 Å", "on_the_relaxed_bare_face": "each element's outermost atom lies at a depth of 0.0 Å for Te, 1.3 Å for Ga and 3.7 Å for Ge", "hse06_gap_eV": 0.8, "r2scan_rvv10_gap_without_spin_orbit_coupling_eV": 0.51, "spin_orbit_coupling_included": true, "bare_ionisation_energy_eV": 4.62, "bare_electron_affinity_eV": 3.82}, "film": {"formula": "Te", "space_group": "P3_121", "lattice_lengths_A": [4.467, 4.467, 5.95], "face": "(10-10)", "cells_in_the_ending": 1, "outer_planes_before_relaxing": "Te, Te at 1.0 Å, Te at 2.1 Å", "note": "The lattice lengths are the unstrained crystal's, and the bare levels the strained film's.", "hse06_gap_eV": 0.41, "r2scan_rvv10_gap_without_spin_orbit_coupling_eV": 0.34, "spin_orbit_coupling_included": true, "bare_ionisation_energy_eV": 4.72, "bare_electron_affinity_eV": 4.3}, "fit": "6 cells of Te(10-10) on 11 of GaGeTe(0001), with [2-423] along [41-50], in 156.6 Å² and 240 atoms; the film is strained by +0.0% and −1.8% in the plane and +1.7% along its normal", "values": {"valence_offset_eV": -0.03, "conduction_offset_eV": -0.42, "work_of_separation_J_per_m2": 0.25, "shortest_distance_across_A": 3.66, "interface_dipole_eV": 0.07, "alignment": "between types I and II, as the two valence edges are nearly level"}, "standard_errors": {}, "definitions": {"valence_offset_eV": "The film's valence edge less the substrate's.", "conduction_offset_eV": "The film's conduction edge less the substrate's.", "work_of_separation_J_per_m2": "The energy to part the interface into two relaxed slabs, with the film still strained.", "shortest_distance_across_A": "The shortest distance between an atom of the substrate and one of the film.", "interface_dipole_eV": "How far joining raises the film's levels against the substrate's, from where a common vacuum level puts them."}, "search": ["the learned potential PET-MAD, with D3's dispersion, relaxed 32 placings, and has a work of separation of 0.25 J/m² for this one", "GaGeTe ends, before relaxing and in one cell of its face, in Te, Ga at 1.3 Å", "Te ends, before relaxing and in one cell of its face, in Te, Te at 1.0 Å, Te at 2.1 Å", "Te is chiral, and the search may have laid it in either hand"], "other_endings": [], "bonding": "shortest distance across 3.66 Å (Te–Te, the film's atom first); contacts within 1.17 times their covalent radii and 0.7 Å of both atoms' shortest: none", "structure": {"cell_A": [[-2.027, 10.532, 0.0], [-14.189, -3.511, 0.0], [0.0, 0.0, 60.48]], "symbols": "Te Ga Ge Ge Ga Te Te Ga Ge Ge Ga Te Te Ga Ge Ge Ga Te Te Ga Ge Ge Ga Te Te Ga Ge Ge Ga Te Te Ga Ge Ge Ga Te Te Ga Ge Ge Ga Te Te Ga Ge Ge Ga Te Te Ga Ge Ge Ga Te Te Ga Ge Ge Ga Te Te Ga Ge Ge Ga Te Te Ga Ge Ge Ga Te Te Ga Ge Ge Ga Te Te Ga Ge Ge Ga Te Te Ga Ge Ge Ga Te Te Ga Ge Ge Ga Te Te Ga Ge Ge Ga Te Te Ga Ge Ge Ga Te Te Ga Ge Ge Ga Te Te Ga Ge Ge Ga Te Te Ga Ge Ge Ga Te Te Ga Ge Ge Ga Te Te Te Te Te Te Te Te Te Te Te Te Te Te Te Te Te Te Te Te Te Te Te Te Te Te Te Te Te Te Te Te Te Te Te Te Te Te Te Te Te Te Te Te Te Te Te Te Te Te Te Te Te Te Te Te Te Te Te Te Te Te Te Te Te Te Te Te Te Te Te Te Te Te Te Te Te Te Te Te Te Te Te Te Te Te Te Te Te Te Te Te Te Te Te Te Te Te Te Te Te Te Te Te Te Te Te Te Te", "substrate_atoms": 132, "positions_from_the_learned_potential_A": [[-12.15, 0.0, 7.74], [-10.13, 1.17, 9.0], [-10.13, 1.17, 11.42], [-12.16, 2.34, 12.23], [-12.16, 2.34, 14.66], [-10.13, 3.51, 15.92], [-12.16, 2.34, 19.48], [-14.19, 3.51, 20.74], [-10.13, 3.51, 23.17], [-10.14, 1.17, 23.98], [-10.14, 1.18, 26.41], [-12.16, 2.34, 27.71], [-14.18, 3.51, 7.74], [-12.16, 4.68, 9.0], [-12.16, 4.68, 11.42], [-14.19, 5.85, 12.23], [-14.19, 5.85, 14.66], [-12.16, 7.02, 15.92], [-14.19, 5.85, 19.48], [-16.22, 7.02, 20.74], [-12.16, 7.02, 23.17], [-12.16, 4.68, 23.99], [-12.15, 4.67, 26.42], [-14.21, 5.83, 27.64], [-8.1, 0.0, 7.74], [-6.07, 1.17, 9.0], [-6.08, 1.17, 11.42], [-8.11, 2.34, 12.23], [-8.11, 2.34, 14.66], [-6.08, 3.51, 15.92], [-8.11, 2.34, 19.48], [-10.13, 3.51, 20.74], [-6.08, 3.51, 23.17], [-6.08, 1.17, 23.97], [-6.1, 1.17, 26.39], [-8.1, 2.36, 27.66], [-10.13, 3.51, 7.74], [-8.1, 4.68, 9.0], [-8.11, 4.68, 11.42], [-10.13, 5.85, 12.23], [-10.13, 5.85, 14.66], [-8.11, 7.02, 15.92], [-10.13, 5.85, 19.48], [-12.16, 7.02, 20.74], [-8.11, 7.02, 23.17], [-8.11, 4.68, 23.98], [-8.11, 4.71, 26.42], [-10.14, 5.86, 27.7], [-12.15, 7.02, 7.74], [-10.13, 8.19, 9.0], [-10.13, 8.19, 11.42], [-10.13, -1.17, 12.23], [-10.13, -1.17, 14.66], [-8.11, -0.0, 15.92], [-10.13, -1.17, 19.48], [-12.16, -0.0, 20.74], [-8.11, -0.0, 23.17], [-10.13, 8.19, 23.98], [-10.14, 8.19, 26.41], [-10.15, -1.18, 27.66], [-4.05, 0.0, 7.74], [-2.02, 1.17, 9.0], [-2.03, 1.17, 11.42], [-4.05, 2.34, 12.23], [-4.05, 2.34, 14.66], [-2.03, 3.51, 15.92], [-4.05, 2.34, 19.48], [-6.08, 3.51, 20.74], [-2.03, 3.51, 23.17], [-2.03, 1.17, 23.98], [-2.01, 1.18, 26.42], [-4.07, 2.35, 27.63], [-6.07, 3.51, 7.74], [-4.05, 4.68, 9.0], [-4.05, 4.68, 11.42], [-6.08, 5.85, 12.23], [-6.08, 5.85, 14.66], [-4.05, 7.02, 15.92], [-6.08, 5.85, 19.48], [-8.11, 7.02, 20.74], [-4.05, 7.02, 23.17], [-4.06, 4.68, 23.96], [-4.08, 4.69, 26.38], [-6.07, 5.87, 27.67], [-8.1, 7.02, 7.74], [-6.07, 8.19, 9.0], [-6.08, 8.19, 11.42], [-6.08, -1.17, 12.23], [-6.08, -1.17, 14.66], [-4.05, -0.0, 15.92], [-6.08, -1.17, 19.48], [-8.11, -0.0, 20.74], [-4.05, -0.0, 23.17], [-6.08, 8.19, 23.98], [-6.07, 8.22, 26.42], [-6.09, -1.16, 27.67], [-14.18, -3.51, 7.74], [-12.16, -2.34, 9.0], [-12.16, -2.34, 11.42], [-14.19, -1.17, 12.23], [-14.19, -1.17, 14.66], [-12.16, -0.0, 15.92], [-14.19, -1.17, 19.48], [-2.03, 3.51, 20.74], [-12.16, -0.0, 23.17], [-12.16, -2.34, 23.97], [-12.17, -2.35, 26.4], [-14.18, -1.17, 27.7], [-2.02, 3.51, 7.74], [-14.18, 1.17, 9.0], [-14.19, 1.17, 11.42], [-2.03, 5.85, 12.23], [-2.03, 5.85, 14.66], [-14.19, 3.51, 15.92], [-2.03, 5.85, 19.48], [-4.05, 7.02, 20.74], [-14.19, 3.51, 23.17], [-14.19, 1.17, 23.99], [-14.17, 1.17, 26.42], [-2.05, 5.84, 27.63], [-4.05, 7.02, 7.74], [-2.02, 8.19, 9.0], [-2.03, 8.19, 11.42], [-4.05, 9.36, 12.23], [-4.05, 9.36, 14.66], [-2.03, 10.53, 15.92], [-4.05, 9.36, 19.48], [-4.05, -0.0, 20.74], [-2.03, 10.53, 23.17], [-2.03, 8.19, 23.96], [-2.04, 8.19, 26.38], [-4.03, 9.37, 27.68], [-1.85, -0.34, 52.74], [-2.68, 7.87, 51.8], [-14.38, 5.22, 50.68], [-4.51, 8.26, 48.73], [-15.83, 6.48, 47.71], [-15.03, 3.25, 46.66], [-1.59, -0.18, 44.8], [-2.49, 7.94, 43.77], [-14.19, 5.3, 42.72], [-4.46, 8.3, 40.86], [-15.83, 6.48, 39.84], [-15.03, 3.25, 38.79], [-1.59, -0.18, 36.93], [-2.49, 7.94, 35.91], [-14.18, 5.29, 34.87], [-4.31, 8.3, 32.88], [-15.65, 6.52, 31.8], [-14.82, 3.2, 30.89], [-5.57, 6.1, 52.74], [-4.37, 3.77, 51.8], [-1.88, 4.64, 50.68], [-6.2, 4.17, 48.73], [-3.33, 5.89, 47.71], [-2.53, 2.66, 46.66], [-5.3, 6.25, 44.8], [-4.18, 3.84, 43.77], [-1.69, 4.71, 42.72], [-6.15, 4.2, 40.86], [-3.33, 5.89, 39.84], [-2.53, 2.66, 38.79], [-5.3, 6.25, 36.93], [-4.18, 3.84, 35.91], [-1.68, 4.7, 34.86], [-6.0, 4.2, 32.91], [-3.16, 5.93, 31.78], [-2.38, 2.55, 30.84], [-14.35, 0.25, 52.74], [-13.15, -2.08, 51.8], [-10.66, -1.21, 50.68], [-0.79, 1.83, 48.73], [-12.12, 0.04, 47.71], [-13.34, 7.34, 46.66], [-14.09, 0.4, 44.8], [-12.96, -2.01, 43.77], [-10.47, -1.14, 42.72], [-0.74, 1.86, 40.86], [-12.12, 0.04, 39.84], [-13.34, 7.34, 38.79], [-14.09, 0.4, 36.93], [-12.96, -2.01, 35.91], [-10.46, -1.14, 34.87], [-0.61, 1.87, 32.91], [-11.97, 0.07, 31.85], [-13.12, 7.36, 30.95], [-8.95, -2.09, 52.74], [-9.77, 6.11, 51.8], [-7.28, 6.98, 50.68], [-11.6, 6.51, 48.73], [-8.74, 8.23, 47.71], [-7.94, 5.0, 46.66], [-8.68, -1.94, 44.8], [-9.58, 6.18, 43.77], [-7.09, 7.05, 42.72], [-11.55, 6.54, 40.86], [-8.74, 8.23, 39.84], [-7.94, 5.0, 38.79], [-8.68, -1.94, 36.93], [-9.58, 6.18, 35.91], [-7.07, 7.04, 34.86], [-11.41, 6.55, 33.02], [-8.64, 8.23, 31.87], [-7.84, 4.97, 30.92], [-12.66, 4.34, 52.74], [-11.46, 2.02, 51.8], [-8.97, 2.88, 50.68], [-13.29, 2.41, 48.73], [-10.43, 4.14, 47.71], [-9.63, 0.91, 46.66], [-12.4, 4.5, 44.8], [-11.27, 2.09, 43.77], [-8.78, 2.96, 42.72], [-13.24, 2.45, 40.86], [-10.43, 4.14, 39.84], [-9.63, 0.91, 38.79], [-12.4, 4.5, 36.93], [-11.27, 2.09, 35.91], [-8.77, 2.95, 34.87], [-13.11, 2.45, 32.98], [-10.32, 4.14, 31.89], [-9.47, 0.93, 30.96], [-7.26, 2.0, 52.74], [-6.06, -0.32, 51.8], [-3.57, 0.54, 50.68], [-7.89, 0.07, 48.73], [-5.02, 1.8, 47.71], [-6.25, 9.1, 46.66], [-6.99, 2.16, 44.8], [-5.87, -0.25, 43.77], [-3.38, 0.62, 42.72], [-7.84, 0.11, 40.86], [-5.02, 1.8, 39.84], [-6.25, 9.1, 38.79], [-6.99, 2.16, 36.93], [-5.87, -0.25, 35.91], [-3.36, 0.6, 34.86], [-7.69, 0.11, 32.98], [-4.89, 1.8, 31.82], [-6.15, 9.0, 30.87]], "relaxed_positions_A": [[-12.15, 0.0, 7.74], [-10.13, 1.17, 9.0], [-10.13, 1.17, 11.42], [-12.16, 2.34, 12.23], [-12.16, 2.34, 14.66], [-10.13, 3.51, 15.92], [-12.16, 2.34, 19.48], [-14.19, 3.51, 20.74], [-10.13, 3.51, 23.17], [-10.14, 1.17, 23.97], [-10.14, 1.17, 26.4], [-12.15, 2.34, 27.7], [-14.18, 3.51, 7.74], [-12.16, 4.68, 9.0], [-12.16, 4.68, 11.42], [-14.19, 5.85, 12.23], [-14.19, 5.85, 14.66], [-12.16, 7.02, 15.92], [-14.19, 5.85, 19.48], [-16.22, 7.02, 20.74], [-12.16, 7.02, 23.17], [-12.16, 4.68, 23.98], [-12.15, 4.67, 26.41], [-14.21, 5.83, 27.63], [-8.1, 0.0, 7.74], [-6.07, 1.17, 9.0], [-6.08, 1.17, 11.42], [-8.11, 2.34, 12.23], [-8.11, 2.34, 14.66], [-6.08, 3.51, 15.92], [-8.11, 2.34, 19.48], [-10.13, 3.51, 20.74], [-6.08, 3.51, 23.17], [-6.08, 1.17, 23.95], [-6.1, 1.17, 26.37], [-8.1, 2.35, 27.65], [-10.13, 3.51, 7.74], [-8.1, 4.68, 9.0], [-8.11, 4.68, 11.42], [-10.13, 5.85, 12.23], [-10.13, 5.85, 14.66], [-8.11, 7.02, 15.92], [-10.13, 5.85, 19.48], [-12.16, 7.02, 20.74], [-8.11, 7.02, 23.17], [-8.11, 4.68, 23.97], [-8.11, 4.7, 26.41], [-10.13, 5.86, 27.69], [-12.15, 7.02, 7.74], [-10.13, 8.19, 9.0], [-10.13, 8.19, 11.42], [-10.13, -1.17, 12.23], [-10.13, -1.17, 14.66], [-8.11, 0.0, 15.92], [-10.13, -1.17, 19.48], [-12.16, 0.0, 20.74], [-8.11, 0.0, 23.17], [-10.13, 8.19, 23.97], [-10.14, 8.18, 26.4], [-10.14, -1.18, 27.64], [-4.05, 0.0, 7.74], [-2.02, 1.17, 9.0], [-2.03, 1.17, 11.42], [-4.05, 2.34, 12.23], [-4.05, 2.34, 14.66], [-2.03, 3.51, 15.92], [-4.05, 2.34, 19.48], [-6.08, 3.51, 20.74], [-2.03, 3.51, 23.17], [-2.03, 1.17, 23.97], [-2.01, 1.18, 26.41], [-4.08, 2.35, 27.62], [-6.07, 3.51, 7.74], [-4.05, 4.68, 9.0], [-4.05, 4.68, 11.42], [-6.08, 5.85, 12.23], [-6.08, 5.85, 14.66], [-4.05, 7.02, 15.92], [-6.08, 5.85, 19.48], [-8.11, 7.02, 20.74], [-4.05, 7.02, 23.17], [-4.06, 4.68, 23.94], [-4.07, 4.68, 26.36], [-6.06, 5.87, 27.65], [-8.1, 7.02, 7.74], [-6.07, 8.19, 9.0], [-6.08, 8.19, 11.42], [-6.08, -1.17, 12.23], [-6.08, -1.17, 14.66], [-4.05, 0.0, 15.92], [-6.08, -1.17, 19.48], [-8.11, 0.0, 20.74], [-4.05, 0.0, 23.17], [-6.08, 8.19, 23.97], [-6.07, 8.21, 26.4], [-6.09, -1.16, 27.66], [-14.18, -3.51, 7.74], [-12.16, -2.34, 9.0], [-12.16, -2.34, 11.42], [-14.19, -1.17, 12.23], [-14.19, -1.17, 14.66], [-12.16, 0.0, 15.92], [-14.19, -1.17, 19.48], [-2.03, 3.51, 20.74], [-12.16, 0.0, 23.17], [-12.16, -2.34, 23.96], [-12.17, -2.35, 26.39], [-14.17, -1.17, 27.68], [-2.02, 3.51, 7.74], [-14.18, 1.17, 9.0], [-14.19, 1.17, 11.42], [-2.03, 5.85, 12.23], [-2.03, 5.85, 14.66], [-14.19, 3.51, 15.92], [-2.03, 5.85, 19.48], [-4.05, 7.02, 20.74], [-14.19, 3.51, 23.17], [-14.19, 1.17, 23.98], [-14.17, 1.17, 26.41], [-2.05, 5.84, 27.61], [-4.05, 7.02, 7.74], [-2.02, 8.19, 9.0], [-2.03, 8.19, 11.42], [-4.05, 9.36, 12.23], [-4.05, 9.36, 14.66], [-2.03, 10.53, 15.92], [-4.05, 9.36, 19.48], [-4.05, 0.0, 20.74], [-2.03, 10.53, 23.17], [-2.03, 8.19, 23.95], [-2.04, 8.19, 26.37], [-4.03, 9.37, 27.66], [-1.82, -0.35, 52.67], [-2.65, 7.85, 51.73], [-14.34, 5.21, 50.62], [-4.48, 8.25, 48.66], [-15.8, 6.46, 47.64], [-15.0, 3.24, 46.59], [-1.55, -0.2, 44.73], [-2.45, 7.93, 43.71], [-14.15, 5.28, 42.66], [-4.43, 8.29, 40.8], [-15.8, 6.46, 39.78], [-15.0, 3.24, 38.73], [-1.55, -0.2, 36.86], [-2.45, 7.93, 35.84], [-14.14, 5.3, 34.81], [-4.32, 8.3, 32.87], [-15.68, 6.51, 31.84], [-14.83, 3.21, 30.91], [-5.53, 6.09, 52.67], [-4.34, 3.76, 51.73], [-1.85, 4.62, 50.62], [-6.16, 4.16, 48.66], [-3.3, 5.88, 47.64], [-2.5, 2.65, 46.59], [-5.27, 6.24, 44.73], [-4.14, 3.83, 43.71], [-1.65, 4.7, 42.66], [-6.11, 4.19, 40.8], [-3.3, 5.88, 39.78], [-2.5, 2.65, 38.73], [-5.27, 6.24, 36.86], [-4.14, 3.83, 35.84], [-1.64, 4.7, 34.81], [-6.01, 4.2, 32.89], [-3.18, 5.91, 31.82], [-2.38, 2.56, 30.86], [-14.32, 0.23, 52.67], [-13.12, -2.09, 51.73], [-10.63, -1.23, 50.62], [-0.76, 1.81, 48.66], [-12.08, 0.03, 47.64], [-13.31, 7.33, 46.59], [-14.05, 0.39, 44.73], [-12.93, -2.02, 43.71], [-10.44, -1.15, 42.66], [-0.71, 1.85, 40.8], [-12.08, 0.03, 39.78], [-13.31, 7.33, 38.73], [-14.05, 0.39, 36.86], [-12.93, -2.02, 35.84], [-10.42, -1.14, 34.82], [-0.61, 1.87, 32.91], [-12.0, 0.06, 31.89], [-13.14, 7.36, 30.97], [-8.91, -2.11, 52.67], [-9.74, 6.1, 51.73], [-7.25, 6.97, 50.62], [-11.57, 6.5, 48.66], [-8.7, 8.22, 47.64], [-7.9, 4.99, 46.59], [-8.65, -1.95, 44.73], [-9.55, 6.17, 43.71], [-7.06, 7.04, 42.66], [-11.52, 6.53, 40.8], [-8.7, 8.22, 39.78], [-7.9, 4.99, 38.73], [-8.65, -1.95, 36.86], [-9.55, 6.17, 35.84], [-7.03, 7.04, 34.81], [-11.41, 6.56, 33.01], [-8.66, 8.22, 31.89], [-7.84, 4.97, 30.92], [-12.63, 4.33, 52.67], [-11.43, 2.0, 51.73], [-8.94, 2.87, 50.62], [-13.26, 2.4, 48.66], [-10.39, 4.12, 47.64], [-9.59, 0.9, 46.59], [-12.36, 4.48, 44.73], [-11.24, 2.07, 43.71], [-8.75, 2.94, 42.66], [-13.21, 2.44, 40.8], [-10.39, 4.12, 39.78], [-9.59, 0.9, 38.73], [-12.36, 4.48, 36.86], [-11.24, 2.07, 35.84], [-8.73, 2.95, 34.81], [-13.11, 2.47, 32.98], [-10.34, 4.14, 31.92], [-9.48, 0.92, 30.97], [-7.22, 1.99, 52.67], [-6.02, -0.34, 51.73], [-3.53, 0.53, 50.62], [-7.85, 0.06, 48.66], [-4.99, 1.78, 47.64], [-6.21, 9.09, 46.59], [-6.96, 2.14, 44.73], [-5.83, -0.27, 43.71], [-3.34, 0.6, 42.66], [-7.8, 0.1, 40.8], [-4.99, 1.78, 39.78], [-6.21, 9.09, 38.73], [-6.96, 2.14, 36.86], [-5.83, -0.27, 35.84], [-3.32, 0.6, 34.8], [-7.69, 0.12, 32.97], [-4.91, 1.79, 31.84], [-6.15, 9.01, 30.87]], "largest_force_eV_per_A": 0.044}, "run_times": ["structure search with the learned potential PET-MAD and D3 (240 atoms): 351 s on 16 vCPUs (AMD EPYC).", "r²SCAN+rVV10 potentials and edges of a bulk crystal in our DFT code, 2 runs (3 to 6 atoms): 4 to 5 s each on 16 vCPUs (AMD EPYC).", "HSE06 band edges of a bulk crystal in our DFT code, 2 runs (3 to 6 atoms): 7 to 15 s each on 16 vCPUs (AMD EPYC).", "r²SCAN+rVV10 relaxation of a slab in our DFT code (240 atoms): 551 s on 60 vCPUs (Intel Xeon).", "r²SCAN+rVV10 single point of a slab in our DFT code (240 atoms): 335 s on 60 vCPUs (Intel Xeon).", "r²SCAN+rVV10 relaxation of a slab in our DFT code, 2 runs (108 to 132 atoms): 227 to 322 s each on 16 vCPUs (AMD EPYC, Intel Xeon).", "r²SCAN+rVV10 single point of a slab in our DFT code, 2 runs (108 to 132 atoms): 99 to 119 s each on 16 vCPUs (AMD EPYC).", "r²SCAN+rVV10 relaxation of a slab in our DFT code, with no result as it stopped with an error, 2 runs: 420 s each on 16 vCPUs (AMD EPYC).", "r²SCAN+rVV10 single point of a slab in our DFT code, with no result as it stopped with an error, 2 runs: 320 to 381 s each on 16 vCPUs (AMD EPYC)."]}